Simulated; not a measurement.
{"formula": "InGeF7", "space_group": "P2_1", "property": "infrared spectrum", "method": {"name": "r²SCAN, from the harmonic vibrations at Γ and the Born charges", "program": "dft", "known_error": "In our tests of r²SCAN on 200 measured infrared and Raman lines of 41 crystals, half of the frequencies were within 1.6% and nine in ten within 7%, soft ones worst, but no intensity was compared with a measurement."}, "notes": ["By symmetry, the optical modes are 26A + 25B, seen in both Raman and infrared spectra.", "Only a few kinds of bond are examined in naming a mode's motion, so it may also stretch others.", "The lines are at their harmonic, transverse frequencies. Stability away from Γ wasn't calculated. Intensities are areas, averaged over directions and for a mole of the formula as it's written. A relative one has the largest as 100. Brackets give the direction of the field that is absorbed. Only the main shares of the kinetic energy are given.", "The remaining notes are on the crystal's structure and ground state.", "The gap of a halide in r²SCAN is typically 25 to 35% too narrow, by our tests."], "caution": "Some of these results are doubtful; see the notes after them.", "values": {"infrared_active_lines": 51, "strongest_line_cm-1": 582, "its_intensity_km_per_mol": 451, "total_intensity_km_per_mol": 2484, "highest_polar_longitudinal_frequency_cm-1": 724, "lines": [{"frequency_cm-1": 59, "symmetry": "A (∥ b)", "relative_intensity": 0, "raman_active": true, "kinetic_energy": "In 44%, F 38%, Ge 17%"}, {"frequency_cm-1": 90, "symmetry": "B (⊥ b)", "relative_intensity": 7, "raman_active": true, "kinetic_energy": "F 72%, In 17%"}, {"frequency_cm-1": 90, "symmetry": "A (∥ b)", "relative_intensity": 0, "raman_active": true, "kinetic_energy": "F 74%, In 19%"}, {"frequency_cm-1": 105, "symmetry": "B (⊥ b)", "relative_intensity": 1, "raman_active": true, "kinetic_energy": "F 97%", "motion": "turns GeF₆ groups"}, {"frequency_cm-1": 113, "symmetry": "B (⊥ b)", "relative_intensity": 6, "raman_active": true, "kinetic_energy": "F 59%, In 22%, Ge 19%"}, {"frequency_cm-1": 121, "symmetry": "A (∥ b)", "relative_intensity": 0, "raman_active": true, "kinetic_energy": "F 92%", "motion": "turns GeF₆ groups"}, {"frequency_cm-1": 125, "symmetry": "A (∥ b)", "relative_intensity": 1, "raman_active": true, "kinetic_energy": "F 89%", "motion": "turns GeF₆ groups"}, {"frequency_cm-1": 130, "symmetry": "B (⊥ b)", "relative_intensity": 26, "raman_active": true, "kinetic_energy": "F 67%, In 30%"}, {"frequency_cm-1": 155, "symmetry": "A (∥ b)", "relative_intensity": 0, "raman_active": true, "kinetic_energy": "F 71%, Ge 24%"}, {"frequency_cm-1": 162, "symmetry": "A (∥ b)", "relative_intensity": 0, "raman_active": true, "kinetic_energy": "F 79%"}, {"frequency_cm-1": 171, "symmetry": "A (∥ b)", "relative_intensity": 36, "raman_active": true, "kinetic_energy": "F 56%, In 41%"}, {"frequency_cm-1": 174, "symmetry": "A (∥ b)", "relative_intensity": 0, "raman_active": true, "kinetic_energy": "F 77%, Ge 16%"}, {"frequency_cm-1": 176, "symmetry": "B (⊥ b)", "relative_intensity": 11, "raman_active": true, "kinetic_energy": "F 67%, In 24%"}, {"frequency_cm-1": 182, "symmetry": "B (⊥ b)", "relative_intensity": 12, "raman_active": true, "kinetic_energy": "F 52%, In 36%"}, {"frequency_cm-1": 187, "symmetry": "A (∥ b)", "relative_intensity": 2, "raman_active": true, "kinetic_energy": "F 70%, In 18%"}, {"frequency_cm-1": 195, "symmetry": "B (⊥ b)", "relative_intensity": 16, "raman_active": true, "kinetic_energy": "F 71%, In 26%"}, {"frequency_cm-1": 205, "symmetry": "B (⊥ b)", "relative_intensity": 0, "raman_active": true, "kinetic_energy": "F 83%"}, {"frequency_cm-1": 212, "symmetry": "A (∥ b)", "relative_intensity": 5, "raman_active": true, "kinetic_energy": "F 85%", "motion": "bends GeF₆ groups"}, {"frequency_cm-1": 226, "symmetry": "A (∥ b)", "relative_intensity": 0, "raman_active": true, "kinetic_energy": "F 51%, In 48%"}, {"frequency_cm-1": 232, "symmetry": "B (⊥ b)", "relative_intensity": 5, "raman_active": true, "kinetic_energy": "F 84%", "motion": "bends GeF₆ groups"}, {"frequency_cm-1": 237, "symmetry": "B (⊥ b)", "relative_intensity": 9, "raman_active": true, "kinetic_energy": "F 94%", "motion": "bends GeF₆ groups"}, {"frequency_cm-1": 244, "symmetry": "A (∥ b)", "relative_intensity": 3, "raman_active": true, "kinetic_energy": "F 90%", "motion": "bends GeF₆ groups"}, {"frequency_cm-1": 254, "symmetry": "B (⊥ b)", "relative_intensity": 4, "raman_active": true, "kinetic_energy": "F 89%", "motion": "bends GeF₆ groups"}, {"frequency_cm-1": 260, "symmetry": "A (∥ b)", "relative_intensity": 0, "raman_active": true, "kinetic_energy": "F 98%", "motion": "bends GeF₆ groups"}, {"frequency_cm-1": 265, "symmetry": "B (⊥ b)", "relative_intensity": 9, "raman_active": true, "kinetic_energy": "F 91%", "motion": "bends GeF₆ groups"}, {"frequency_cm-1": 302, "symmetry": "A (∥ b)", "relative_intensity": 3, "raman_active": true, "kinetic_energy": "F 90%", "motion": "bends GeF₆ groups"}, {"frequency_cm-1": 312, "symmetry": "B (⊥ b)", "relative_intensity": 9, "raman_active": true, "kinetic_energy": "F 83%, Ge 16%", "motion": "bends GeF₆ groups"}, {"frequency_cm-1": 321, "symmetry": "A (∥ b)", "relative_intensity": 0, "raman_active": true, "kinetic_energy": "F 97%", "motion": "bends GeF₆ groups"}, {"frequency_cm-1": 324, "symmetry": "A (∥ b)", "relative_intensity": 6, "raman_active": true, "kinetic_energy": "F 73%, Ge 25%", "motion": "bends GeF₆ groups"}, {"frequency_cm-1": 329, "symmetry": "B (⊥ b)", "relative_intensity": 8, "raman_active": true, "kinetic_energy": "F 84%", "motion": "bends GeF₆ groups"}, {"frequency_cm-1": 335, "symmetry": "B (⊥ b)", "relative_intensity": 4, "raman_active": true, "kinetic_energy": "F 81%, Ge 16%", "motion": "bends GeF₆ groups"}, {"frequency_cm-1": 336, "symmetry": "A (∥ b)", "relative_intensity": 14, "raman_active": true, "kinetic_energy": "F 56%, Ge 40%", "motion": "bends GeF₆ groups"}, {"frequency_cm-1": 345, "symmetry": "B (⊥ b)", "relative_intensity": 11, "raman_active": true, "kinetic_energy": "F 47%, Ge 44%", "motion": "bends GeF₆ groups"}, {"frequency_cm-1": 353, "symmetry": "B (⊥ b)", "relative_intensity": 6, "raman_active": true, "kinetic_energy": "F 93%", "motion": "bends GeF₆ groups"}, {"frequency_cm-1": 359, "symmetry": "A (∥ b)", "relative_intensity": 3, "raman_active": true, "kinetic_energy": "F 73%, Ge 19%", "motion": "bends GeF₆ groups"}, {"frequency_cm-1": 364, "symmetry": "B (⊥ b)", "relative_intensity": 8, "raman_active": true, "kinetic_energy": "F 69%, Ge 23%", "motion": "bends GeF₆ groups"}, {"frequency_cm-1": 376, "symmetry": "A (∥ b)", "relative_intensity": 0, "raman_active": true, "kinetic_energy": "F 75%, Ge 19%", "motion": "bends GeF₆ groups"}, {"frequency_cm-1": 449, "symmetry": "A (∥ b)", "relative_intensity": 0, "raman_active": true, "kinetic_energy": "F 98%", "motion": "stretches Ge–F antisymmetrically"}, {"frequency_cm-1": 452, "symmetry": "B (⊥ b)", "relative_intensity": 0, "raman_active": true, "kinetic_energy": "F 98%", "motion": "stretches Ge–F antisymmetrically"}, {"frequency_cm-1": 453, "symmetry": "A (∥ b)", "relative_intensity": 0, "raman_active": true, "kinetic_energy": "F 100%", "motion": "stretches Ge–F antisymmetrically"}, {"frequency_cm-1": 467, "symmetry": "A (∥ b)", "relative_intensity": 0, "raman_active": true, "kinetic_energy": "F 87%", "motion": "stretches In–F"}, {"frequency_cm-1": 528, "symmetry": "B (⊥ b)", "relative_intensity": 23, "raman_active": true, "kinetic_energy": "F 95%", "motion": "stretches In–F"}, {"frequency_cm-1": 567, "symmetry": "B (⊥ b)", "relative_intensity": 1, "raman_active": true, "kinetic_energy": "F 83%, Ge 16%", "motion": "stretches Ge–F antisymmetrically"}, {"frequency_cm-1": 577, "symmetry": "A (∥ b)", "relative_intensity": 17, "raman_active": true, "kinetic_energy": "F 83%, Ge 17%", "motion": "stretches Ge–F antisymmetrically"}, {"frequency_cm-1": 579, "symmetry": "A (∥ b)", "relative_intensity": 95, "raman_active": true, "kinetic_energy": "F 86%", "motion": "stretches Ge–F antisymmetrically"}, {"frequency_cm-1": 582, "symmetry": "B (⊥ b)", "relative_intensity": 100, "raman_active": true, "kinetic_energy": "F 85%", "motion": "stretches Ge–F antisymmetrically"}, {"frequency_cm-1": 617, "symmetry": "B (⊥ b)", "relative_intensity": 8, "raman_active": true, "kinetic_energy": "F 95%", "motion": "stretches Ge–F antisymmetrically"}, {"frequency_cm-1": 642, "symmetry": "B (⊥ b)", "relative_intensity": 40, "raman_active": true, "kinetic_energy": "F 91%", "motion": "stretches Ge–F"}, {"frequency_cm-1": 671, "symmetry": "B (⊥ b)", "relative_intensity": 34, "raman_active": true, "kinetic_energy": "F 87%", "motion": "stretches Ge–F"}, {"frequency_cm-1": 673, "symmetry": "A (∥ b)", "relative_intensity": 0, "raman_active": true, "kinetic_energy": "F 74%, Ge 26%", "motion": "stretches Ge–F antisymmetrically"}, {"frequency_cm-1": 684, "symmetry": "A (∥ b)", "relative_intensity": 1, "raman_active": true, "kinetic_energy": "F 97%", "motion": "stretches Ge–F symmetrically"}]}, "structure": {"cell": {"a": 5.518, "b": 5.256, "c": 7.898, "beta": 106.35}, "sites": [["In", "2a", 0.1353, 0, 0.2013], ["Ge", "2a", 0.3346, 0.0118, 0.7276], ["F", "2a", 0.0542, 0.209, 0.6897], ["F", "2a", 0.0547, 0.7069, 0.0152], ["F", "2a", 0.144, 0.727, 0.7075], ["F", "2a", 0.2837, 0.0098, 0.4925], ["F", "2a", 0.3962, 0.0305, 0.9561], ["F", "2a", 0.3806, 0.3248, 0.2533], ["F", "2a", 0.484, 0.8016, 0.273]], "relaxed_in": "r²SCAN", "starting_structure": "a guess, made by putting other elements into another crystal's structure, and relaxing or resizing it with learned potentials"}, "ground_state": {"method": "r²SCAN", "program": "dft", "energy_above_hull_meV_per_atom": 0, "magnetic_order": "none"}, "notes_on_the_results": {"notes": ["The second strongest line, at 579 cm⁻¹, is 95% as strong as the strongest, so a small error could make them change places.", "The Born charges, as means over directions and each element's atoms, are 3.59 for In, 3.88 for Ge and −1.07 for F. A line's dipole needn't follow from the mean Born charges, since their principal values run from −2.03 to −0.65 for F."]}, "run_times": {"this_property": ["r²SCAN DFPT Γ-point phonons, permittivity and Born charges with their ground state (18 atoms, 48 k-points, further k-points of its own for the field's response): 77 s on 16 vCPUs (AMD EPYC)."]}}